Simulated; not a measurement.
{"formula": "LaNiPdAs2", "space_group": "P4/nmm", "property": "plasma frequency and Fermi velocity", "method": {"name": "r²SCAN", "program": "The DFT code and BoltzTraP2 26.3.1", "known_error": "In our tests on 28 metals, its plasma frequencies missed the measured ones by 13% in the median and were mostly too high, most of all in the magnets Fe and FeSn, at 1.7 and 2.6 times the measured."}, "notes": ["BoltzTraP2 interpolated the bands from 720 irreducible k-points. The sums over the Fermi surface are at 300 K, without spin–orbit coupling. The plasma frequency is Drude's, unscreened. All electrons are taken to have one mean free path λ, which isn't calculated. Correlations that make electrons heavier are left out."], "structure": {"origin_choice": 2, "cell": {"a": 4.36, "c": 9.581}, "sites": [["La", "2c", 0.25, 0.25, 0.2562], ["Ni", "2c", 0.25, 0.25, 0.6064], ["Pd", "2a", 0.75, 0.25, 0], ["As", "2b", 0.75, 0.25, 0.5], ["As", "2c", 0.25, 0.25, 0.8539]], "relaxed_in": "r²SCAN", "starting_structure": "a guess, made by putting other elements into another crystal's structure, and relaxing or resizing it with learned potentials"}, "values": {"plasma_frequency_eV": 3.66, "rms_fermi_velocity_1e5_m_per_s": 5.19, "resistivity_times_mean_free_path_1e-16_ohm_m2": 20.1, "lowest_plasma_frequency_eV": 2.79, "highest_plasma_frequency_eV": 4.03, "resistivity_times_mean_free_path_along_best_axis_1e-16_ohm_m2": 16.1, "resistivity_times_mean_free_path_along_worst_axis_1e-16_ohm_m2": 40.4}, "ground_state": {"method": "r²SCAN", "program": "dft", "energy_above_hull_meV_per_atom": 0, "magnetic_order": "none"}, "notes_on_the_results": {"notes": ["The plasma frequency is 4.03 eV in the ab plane and 2.79 along c, with a root mean square of 3.66. On their own k-mesh, these sums have 0.35 states per eV and atom at the Fermi level.", "The resistivity times λ is 16.1 × 10⁻¹⁶ Ω m² in the ab plane and 40.4 along c, with a harmonic mean of 20.1."]}, "run_times": {"this_property": ["r²SCAN single point with band energies (10 atoms, 256 k-points, bands at 50 k-points): 19 s on 4 vCPUs (AMD EPYC).", "r²SCAN single point with band energies, 6 runs (10 atoms, 256 k-points): from 12 s (bands at 126 k-points) to 28 s (bands at 720 k-points) on 16 vCPUs (AMD EPYC), summing to 2.0 min.", "BoltzTraP2, band interpolation and Boltzmann transport, 4 runs (10 atoms, 6 bands): from 3 s (50 irreducible k-points) to 6 s (720 irreducible k-points) on 4 vCPUs (AMD EPYC), summing to 15 s.", "Together these used 35 vCPU-minutes."]}}